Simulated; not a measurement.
{"formula": "Cm3Os2O10", "space_group": "P-1", "property": "magnetic ground state among collinear orders", "method": {"name": "r²SCAN", "program": "dft", "known_error": "On compounds of Ce, Yb and the actinides in our tests, it told rightly whether a magnet has a net moment or is an antiferromagnet in 29 of 41, and gave moments to 30 of 43 that have no magnetic order."}, "notes": ["The moments are spins alone, and a site's is that within a sphere whose radius is about 0.4 of its atom's shortest bond.", "A label such as Cm1 counts that element's sites, in the structure's order.", "The values with spin–orbit coupling rest on a further run, with no atom moved and the spins started along c. All the others leave it out.", "Nearly all the compounds of Cm from which the hull is built are copies of like elements' compounds, so a missing competing phase is likelier than usual.", "Without a U, r²SCAN can turn an insulating oxide or halide with moments into a metal.", "r²SCAN can choose the wrong magnetic order in a metal."], "caution": "Some of these results are doubtful; see the notes after them.", "structure": {"cell": {"a": 5.436, "b": 5.445, "c": 7.077, "alpha": 72.06, "beta": 71.62, "gamma": 89.27}, "sites": [["Cm", "1a", 0, 0, 0], ["Cm", "2i", 0.2557, 0.7469, 0.518], ["Os", "2i", 0.3666, 0.3696, 0.1717], ["O", "2i", 0.0818, 0.5708, 0.1871], ["O", "2i", 0.1122, 0.0686, 0.2817], ["O", "2i", 0.31, 0.3462, 0.4639], ["O", "2i", 0.3771, 0.8664, 0.7763], ["O", "2i", 0.3897, 0.3213, 0.9021]], "relaxed_in": "r²SCAN", "starting_structure": "a guess, made by putting other elements into another crystal's structure, with its cell estimated from like compounds, by learned potentials and a fit to DFT's volumes"}, "values": {"magnetic_order": "antiferromagnetic", "kind_of_order_is_decided_in_this_method": true, "net_moment_μB_per_formula_unit": 0.0, "site_moments_μB": {"Cm1": [6.42, -6.42], "Cm2": [6.38, -6.38], "Os": [0.23, -0.23], "O1": [0.07, -0.07], "O4": [0.05, -0.05]}, "with_spin_orbit": {"sizes_of_spin_moments_μB": {"Cm": 6.2, "Os": 0.23}}, "without_it_on_the_same_k_points": {"sizes_of_spin_moments_μB": {"Cm": 6.39, "Os": 0.23}}, "list_of_orders": [{"order": "spins opposed in all of the Cm–Os pairs at 3.41 Å, none at 3.56 Å, none at 4.07 Å, none at 4.49 Å and none at 5.16 Å (0.4 μB on only half of the Os)", "energy_meV_per_magnetic_atom": -7.7}, {"order": "spins opposed in none of the Os–Os pairs at 2.40 Å, all of the Cm–Os pairs at 3.41 Å, none at 3.56 Å, none at 4.07 Å, none at 4.49 Å and none at 5.16 Å", "energy_meV_per_magnetic_atom": -7.1}, {"order": "the ground state's order (spins opposed in none of the Os–Os pairs at 2.40 Å, half of the Cm–Os pairs at 3.41 Å, none at 3.56 Å, none at 4.07 Å, none at 4.49 Å and all at 5.16 Å)", "energy_meV_per_magnetic_atom": -5.1}, {"order": "spins opposed in all of the Os–Os pairs at 2.40 Å, 1/4 of the Cm–Os pairs at 3.41 Å, none at 3.56 Å, half at 4.07 Å, all at 4.49 Å and all at 5.16 Å (0.5 μB on Os)", "energy_meV_per_magnetic_atom": -2.9}, {"order": "parallel spins", "energy_meV_per_magnetic_atom": 0}]}, "ground_state": {"method": "r²SCAN", "program": "dft", "energy_above_hull_meV_per_atom": 0}, "notes_on_the_results": {"notes": ["By their coarse meshes of k-points, the list's energies can be several meV off.", "The crystal's relaxation began in space group C2/m with 15 atoms in the primitive cell, and didn't keep that symmetry.", "Spins are opposed in all of the Cm2–Cm2 pairs at 3.75 Å and in all at 3.76 Å. The pairs that O bridges at over 140° are Cm–O–Os at 4.49 Å (167°), all parallel.", "This is the lowest state found from 25 collinear starts. The list's distances and energies, per Cm, are from rougher runs with fewer k-points, on the structure to which parallel spins first relaxed. With the two compared states relaxed and with the full k-points, this state lies 9.1 meV per Cm below parallel spins. The order that is lowest in the list has no final run to set against this one, so the pattern of the opposed spins is in doubt. The list leaves out further states, from −4.9 up.", "Parallel spins gain 13.1 meV per Cm by a distortion that changes the crystal's symmetry, to which an opposed order led, and the comparison allows for that. Much of that gain may come from another filling of the f orbitals, and not from the atoms' moves.", "Spin–orbit coupling takes the ground state's density of states at the Fermi level from 0.06 to 0.11 per eV per atom."]}}